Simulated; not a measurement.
{"series": "Light impurities in Nb₂N, at Nb vacancies", "what_changes": "the guest", "about": "These values are gathered from the members' own records, and the series may have further members that aren't given here. A pair of members is compared in the methods that have both. The methods disagree on it if two put it in opposite orders, each by more than any stated margin, and it's otherwise too close to tell if one is within that margin. Signs are counted likewise. A percentage is null where the mean size is within the margin. Agreement between methods doesn't show that they're right.", "quantities": [{"quantity": "the static solution energy from the guest's element, with the removed atom going to its own pure element, in eV", "methods_and_checks": ["Calculated in VASP, in an ideal crystal, at r²SCAN's structures, which began from learned potentials' searches. The other methods are single points. We found no sound measurement for this sort of guest and host, so these values are unchecked."], "members": [{"member": "H", "note": "The guest's element is taken as H₂ gas.", "r²SCAN": 2.44, "r²SCAN+rVV10": 2.57, "PBEsol": 2.61, "RPBE": 2.39}, {"member": "B", "note": "The guest's element is taken as α-rhombohedral B. This crystal has empty places, and in the lowest interstitial at least one of its atoms has left its own site, which may take a high barrier. The values assume that such an atom stays near, though it may go off altogether and leave the guest with a vacancy. By the quicker settings, the guest in the undisturbed crystal lies about 0.1 eV higher, and would have a higher solution energy, a stronger binding to vacancies and perhaps a lower barrier, by up to that much. The guest is hardly bound, or repelled, at the places tried near that vacancy, and one further off may bind it more. Its own record lists a doubt.", "r²SCAN": 2.96, "r²SCAN+rVV10": 3.12, "PBEsol": 3.28, "RPBE": 2.75}, {"member": "C", "note": "The guest's element is taken as diamond, which is not its standard state. This crystal has empty places, and in the lowest interstitial at least one of its atoms has left its own site, which may take a high barrier. The values assume that such an atom stays near, though it may go off altogether and leave the guest with a vacancy. By the quicker settings, the guest in the undisturbed crystal lies about 0.1 eV higher, and would have a higher solution energy, a stronger binding to vacancies and perhaps a lower barrier, by up to that much. The guest is hardly bound, or repelled, at the places tried near that vacancy, and one further off may bind it more. Its own record lists a doubt.", "r²SCAN": 2.4, "r²SCAN+rVV10": 2.57, "PBEsol": 2.77, "RPBE": 2.23}, {"member": "O", "note": "The guest's element is taken as O₂ gas.", "r²SCAN": -0.96, "r²SCAN+rVV10": -0.92, "PBEsol": -0.61, "RPBE": -0.44}, {"member": "F", "note": "The guest's element is taken as F₂ gas.", "r²SCAN": -0.3, "r²SCAN+rVV10": -0.25, "PBEsol": 0.26, "RPBE": 0.17}, {"member": "Cl", "note": "The guest's element is taken as Cl₂ gas. This crystal has empty places, and in the lowest interstitial at least one of its atoms has left its own site, which may take a high barrier. The values assume that such an atom stays near, though it may go off altogether and leave the guest with a vacancy. By the quicker settings, the guest in the undisturbed crystal lies about 0.3 eV higher, and would have a higher solution energy, a stronger binding to vacancies and perhaps a lower barrier, by up to that much. Its own record lists a doubt.", "r²SCAN": 2.8, "r²SCAN+rVV10": 2.71, "PBEsol": 3.0, "RPBE": 3.22}], "agreement": {"margin": 0.03, "all methods": {"on_each_member's_sign": {"agree": 5, "disagree": 1}, "on_each_pair's_order": {"agree": 13, "disagree": 2}}, "r²SCAN+rVV10 against r²SCAN": {"on_each_member's_sign": {"agree": 6, "disagree": 0}, "on_each_pair's_order": {"agree": 14, "disagree": 0, "too_close_to_tell": 1}, "mean_difference": 0.0767, "mean_absolute_difference_as_percent_of_the_mean_size": 5.4, "mean_absolute_difference_in_changes_between_members_as_percent_of_their_mean_size": 6.0}, "PBEsol against r²SCAN": {"on_each_member's_sign": {"agree": 5, "disagree": 1}, "on_each_pair's_order": {"agree": 14, "disagree": 1}, "mean_difference": 0.328, "mean_absolute_difference_as_percent_of_the_mean_size": 16.6, "mean_absolute_difference_in_changes_between_members_as_percent_of_their_mean_size": 8.6}, "RPBE against r²SCAN": {"on_each_member's_sign": {"agree": 5, "disagree": 1}, "on_each_pair's_order": {"agree": 14, "disagree": 1}, "mean_difference": 0.163, "mean_absolute_difference_as_percent_of_the_mean_size": 15.5, "mean_absolute_difference_in_changes_between_members_as_percent_of_their_mean_size": 20.9}}}, {"quantity": "the static binding energy of an interstitial guest to the vacancy, positive where they attract, in eV", "methods_and_checks": ["Calculated in VASP, in an ideal crystal, at r²SCAN's structures, which began from learned potentials' searches. The other methods are single points. We found no sound measurement for this sort of guest and host, so these values are unchecked."], "members": [{"member": "H", "r²SCAN": 0.42, "r²SCAN+rVV10": 0.42, "PBEsol": 0.32, "RPBE": 0.37}, {"member": "B", "note": "This crystal has empty places, and in the lowest interstitial at least one of its atoms has left its own site, which may take a high barrier. The values assume that such an atom stays near, though it may go off altogether and leave the guest with a vacancy. By the quicker settings, the guest in the undisturbed crystal lies about 0.1 eV higher, and would have a higher solution energy, a stronger binding to vacancies and perhaps a lower barrier, by up to that much. The guest is hardly bound, or repelled, at the places tried near that vacancy, and one further off may bind it more. Its own record lists a doubt.", "r²SCAN": -0.08, "r²SCAN+rVV10": -0.06, "PBEsol": 0.0, "RPBE": -0.03}, {"member": "C", "note": "This crystal has empty places, and in the lowest interstitial at least one of its atoms has left its own site, which may take a high barrier. The values assume that such an atom stays near, though it may go off altogether and leave the guest with a vacancy. By the quicker settings, the guest in the undisturbed crystal lies about 0.1 eV higher, and would have a higher solution energy, a stronger binding to vacancies and perhaps a lower barrier, by up to that much. The guest is hardly bound, or repelled, at the places tried near that vacancy, and one further off may bind it more. Its own record lists a doubt.", "r²SCAN": -0.08, "r²SCAN+rVV10": -0.08, "PBEsol": -0.08, "RPBE": -0.02}, {"member": "O", "r²SCAN": 1.18, "r²SCAN+rVV10": 1.17, "PBEsol": 1.19, "RPBE": 1.23}, {"member": "F", "r²SCAN": 2.35, "r²SCAN+rVV10": 2.4, "PBEsol": 2.53, "RPBE": 2.45}, {"member": "Cl", "note": "This crystal has empty places, and in the lowest interstitial at least one of its atoms has left its own site, which may take a high barrier. The values assume that such an atom stays near, though it may go off altogether and leave the guest with a vacancy. By the quicker settings, the guest in the undisturbed crystal lies about 0.3 eV higher, and would have a higher solution energy, a stronger binding to vacancies and perhaps a lower barrier, by up to that much. Its own record lists a doubt.", "r²SCAN": 3.79, "r²SCAN+rVV10": 3.88, "PBEsol": 3.59, "RPBE": 3.61}], "agreement": {"margin": 0.03, "all methods": {"on_each_member's_sign": {"agree": 4, "disagree": 0, "too_close_to_tell": 2}, "on_each_pair's_order": {"agree": 14, "disagree": 0, "too_close_to_tell": 1}}, "r²SCAN+rVV10 against r²SCAN": {"on_each_member's_sign": {"agree": 6, "disagree": 0}, "on_each_pair's_order": {"agree": 14, "disagree": 0, "too_close_to_tell": 1}, "mean_difference": 0.025, "mean_absolute_difference_as_percent_of_the_mean_size": 2.2, "mean_absolute_difference_in_changes_between_members_as_percent_of_their_mean_size": 2.4}, "PBEsol against r²SCAN": {"on_each_member's_sign": {"agree": 5, "disagree": 0, "too_close_to_tell": 1}, "on_each_pair's_order": {"agree": 14, "disagree": 0, "too_close_to_tell": 1}, "mean_difference": -0.005, "mean_absolute_difference_as_percent_of_the_mean_size": 7.2, "mean_absolute_difference_in_changes_between_members_as_percent_of_their_mean_size": 8.9}, "RPBE against r²SCAN": {"on_each_member's_sign": {"agree": 4, "disagree": 0, "too_close_to_tell": 2}, "on_each_pair's_order": {"agree": 14, "disagree": 0, "too_close_to_tell": 1}, "mean_difference": 0.005, "mean_absolute_difference_as_percent_of_the_mean_size": 6.2, "mean_absolute_difference_in_changes_between_members_as_percent_of_their_mean_size": 6.3}}}]}